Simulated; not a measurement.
{"formula": "La2PtAg", "space_group": "P2_1/m", "property": "plasma frequency and Fermi velocity", "method": {"name": "r²SCAN", "program": "The DFT code and BoltzTraP2 26.3.1", "known_error": "In our tests on 28 metals, its plasma frequencies missed the measured ones by 13% in the median and were mostly too high, most of all in the magnets Fe and FeSn, at 1.7 and 2.6 times the measured."}, "notes": ["BoltzTraP2 interpolated the bands from 5473 irreducible k-points. The sums over the Fermi surface are at 300 K, without spin–orbit coupling. The plasma frequency is Drude's, unscreened. All electrons are taken to have one mean free path λ, which isn't calculated. Correlations that make electrons heavier are left out."], "caution": "The crystal's structure or ground state is in some doubt; see the notes after the results.", "structure": {"cell": {"a": 6.016, "b": 4.681, "c": 8.21, "beta": 109.37}, "sites": [["La", "2e", 0.2238, 0.25, 0.1623], ["La", "2e", 0.2377, 0.25, 0.7083], ["Pt", "2e", 0.6914, 0.25, 0.046], ["Ag", "2e", 0.6544, 0.25, 0.5382]], "relaxed_in": "r²SCAN", "starting_structure": "a guess, made by putting other elements into another crystal's structure, and relaxing or resizing it with learned potentials"}, "values": {"plasma_frequency_eV": 3.71, "rms_fermi_velocity_1e5_m_per_s": 4.1, "resistivity_times_mean_free_path_1e-16_ohm_m2": 15.8, "lowest_plasma_frequency_eV": 2.96, "highest_plasma_frequency_eV": 4.29, "resistivity_times_mean_free_path_along_best_axis_1e-16_ohm_m2": 12.0, "resistivity_times_mean_free_path_along_worst_axis_1e-16_ohm_m2": 23.2}, "ground_state": {"method": "r²SCAN", "program": "dft", "energy_above_hull_meV_per_atom": 0, "magnetic_order": "none"}, "notes_on_the_results": {"notes": ["The plasma frequency is 4.29 eV along b, 3.78 at 14° from the normal to the bc plane and 2.96 at 14° from c, with a root mean square of 3.71. On their own k-mesh, these sums have 0.86 states per eV and atom at the Fermi level.", "The resistivity times λ is 12.0 × 10⁻¹⁶ Ω m² along b, 15.7 at 10° from the normal to the bc plane and 23.2 at 10° from c, with a harmonic mean of 15.8.", "The remaining notes are on the crystal's structure and ground state.", "Learned potentials relaxed some other structures of this formula and put them higher, and DFT didn't calculate them, so one may still be lower."]}, "run_times": {"this_property": ["r²SCAN single point with band energies, 13 runs (8 atoms, 210 k-points): from 12 s (bands at 104 k-points) to 42 s (bands at 1,369 k-points) on 16 vCPUs (AMD EPYC), summing to 6.0 min.", "BoltzTraP2, band interpolation and Boltzmann transport, 4 runs (8 atoms, 6 bands): from 4 s (104 irreducible k-points) to 22 s (1,947 irreducible k-points) on 4 vCPUs (AMD EPYC), summing to 37 s.", "BoltzTraP2, band interpolation and Boltzmann transport (8 atoms, 6 bands, 5,473 irreducible k-points): 77 s on 32 vCPUs (AMD EPYC).", "Together these used 2.3 vCPU-hours."]}}